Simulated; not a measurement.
{"material": "amorphous Ge₃₈Te₄₄S₁₈", "family": "chalcogenide glasses", "design": {"Ge": 38, "As": 0, "Sb": 0, "Si": 0, "Ga": 0, "chalcogens": {"Te": 71, "S": 29}}, "nominal_atomic_percent": {"Ge": 38, "Te": 44.02, "S": 17.98}, "method": "One small cell of this glass, which a learned potential quenched from the melt. r²SCAN-D3 in the DFT code relaxed the atoms without spin, in a cell whose volume the potential had set, and HSE06 was run on the result. A gap lies between a cell's highest filled and lowest empty levels at Γ. The gap without tail states leaves about four orbitals per hundred atoms out of each band. The formation energy is from the elements' crystals, with no correction. The quench is many orders of magnitude faster than any real melt's, and the glass has no hydrogen or pores, so a deposited film may be denser or lighter. This composition may crystallise or unmix when it is really melted. In tests r²SCAN-D3 lowered the potential's resting cells by 20 to 75 meV/atom, so the potential's structures are approximate.", "check_against_measurements": "None of these values has been checked against measurements.", "atoms_in_the_cell": {"Ge": 30, "S": 14, "Te": 35}, "shows_crystalline_order": false, "formation_energy_ev_per_atom": -0.044, "r2scan_gap_ev": 0.469, "r2scan_gap_without_tail_states_ev": 1.229, "hse06_gap_ev": 0.699, "hse06_gap_without_tail_states_ev": 1.588, "relaxation": {"converged": true, "steps": 34, "energy_change_ev": -2.713, "largest_force_left_ev_per_angstrom": 0.038}, "structure_from_the_learned_potential": {"cubic_cell_side_angstrom": 13.529, "positions_angstrom": {"Ge": [[4.238, 2.162, 2.268], [11.142, 7.224, 8.049], [7.867, 11.25, 3.572], [9.445, 0.007, 6.535], [13.027, 7.748, 0.227], [1.959, 3.266, 8.134], [11.498, 12.523, 5.508], [0.745, 13.086, 12.888], [11.07, 8.415, 5.832], [6.697, 8.664, 5.24], [8.265, 5.107, 9.079], [2.997, 11.975, 1.697], [5.122, 10.328, 9.625], [8.28, 8.586, 9.961], [4.528, 2.241, 5.87], [11.255, 5.121, 2.206], [8.107, 6.763, 2.632], [5.133, 2.892, 9.503], [4.705, 5.251, 2.269], [11.854, 6.95, 3.884], [12.07, 0.317, 9.991], [7.526, 12.742, 1.384], [12.356, 2.882, 5.139], [10.342, 1.282, 3.121], [1.958, 4.49, 4.337], [5.181, 10.259, 13.136], [13.309, 2.683, 12.496], [2.071, 8.76, 11.126], [9.591, 9.58, 13.171], [1.626, 11.275, 11.412]], "S": [[7.319, 6.586, 4.743], [6.018, 9.847, 3.478], [10.065, 5.254, 7.781], [1.791, 1.486, 12.441], [10.406, 8.856, 9.442], [9.075, 4.722, 2.54], [0.858, 12.597, 1.531], [3.299, 4.239, 6.3], [3.184, 9.935, 0.802], [11.026, 12.67, 3.289], [7.34, 10.568, 9.418], [3.449, 3.847, 1.006], [8.294, 8.026, 12.13], [7.123, 7.022, 8.881]], "Te": [[12.68, 2.849, 9.803], [3.331, 12.11, 4.254], [12.194, 9.876, 12.531], [9.661, 8.886, 2.241], [6.104, 3.401, 3.611], [8.871, 9.884, 6.132], [6.213, 6.746, 0.828], [6.899, 3.399, 7.648], [8.397, 11.838, 12.614], [3.247, 6.797, 3.706], [12.824, 10.316, 6.029], [12.555, 2.74, 2.425], [3.622, 1.013, 8.364], [0.154, 8.366, 2.689], [13.218, 6.294, 9.402], [3.836, 10.873, 7.444], [4.943, 0.093, 0.791], [11.341, 5.818, 13.241], [6.482, 2.288, 11.656], [4.59, 8.328, 6.757], [4.2, 12.207, 11.225], [1.649, 6.749, 12.751], [3.352, 4.677, 9.989], [9.709, 2.491, 5.499], [0.486, 12.22, 9.24], [13.371, 0.742, 6.29], [13.252, 5.362, 5.726], [8.559, 1.598, 1.281], [2.486, 1.287, 4.052], [7.088, 13.01, 5.549], [9.62, 13.445, 9.122], [11.731, 0.259, 12.632], [1.377, 8.278, 8.639], [8.611, 4.066, 11.446], [4.668, 8.242, 11.174]]}}, "structure_relaxed_by_dft": {"cubic_cell_side_angstrom": 13.529, "positions_angstrom": {"Ge": [[4.249, 2.322, 2.103], [11.077, 6.812, 8.353], [7.761, 11.229, 4.117], [9.551, 13.341, 6.676], [13.106, 7.802, 0.298], [1.943, 3.702, 7.763], [11.358, 12.126, 5.465], [1.098, 13.373, 12.746], [10.243, 7.768, 5.915], [6.31, 8.498, 5.214], [7.821, 5.157, 9.419], [3.259, 12.255, 1.728], [5.311, 10.264, 9.644], [8.452, 8.612, 10.07], [4.467, 2.541, 5.682], [11.27, 5.135, 2.171], [8.032, 6.768, 2.385], [4.947, 2.636, 9.269], [4.468, 5.427, 2.195], [11.77, 6.892, 3.897], [12.375, 0.191, 9.792], [7.401, 12.397, 1.716], [12.965, 2.414, 6.221], [10.434, 1.231, 3.285], [1.766, 4.667, 4.301], [5.313, 10.288, 13.165], [1.064, 3.204, 11.414], [2.025, 8.895, 11.132], [9.712, 9.553, 13.215], [1.81, 11.426, 11.356]], "S": [[7.232, 6.554, 4.477], [5.787, 10.001, 3.667], [10.02, 5.001, 9.345], [2.444, 1.437, 11.934], [10.468, 8.866, 9.319], [9.042, 4.748, 2.267], [1.172, 13.041, 1.427], [3.442, 4.647, 6.058], [3.286, 10.24, 0.812], [10.932, 12.571, 3.274], [7.493, 10.646, 9.934], [3.464, 3.929, 0.784], [8.456, 7.952, 12.204], [7.137, 7.236, 8.893]], "Te": [[12.808, 2.646, 9.081], [3.69, 12.539, 4.268], [12.246, 9.808, 12.433], [9.496, 8.9, 2.238], [6.046, 3.667, 3.398], [8.262, 9.714, 6.434], [6.026, 6.938, 0.746], [6.697, 3.669, 7.568], [9.074, 12.06, 13.215], [2.557, 6.904, 3.084], [12.152, 9.716, 6.029], [12.393, 2.729, 2.416], [3.237, 1.182, 7.941], [13.297, 8.693, 2.723], [13.337, 6.104, 9.733], [4.13, 10.506, 7.363], [5.019, 0.33, 0.561], [11.601, 5.798, 13.229], [6.634, 1.773, 11.064], [4.209, 7.877, 6.67], [4.39, 12.211, 11.104], [1.915, 7.046, 12.941], [3.24, 4.483, 10.105], [10.203, 2.232, 5.797], [0.573, 11.851, 9.116], [0.038, 13.305, 5.977], [13.242, 5.718, 5.72], [8.372, 1.399, 1.726], [2.445, 1.603, 3.958], [7.11, 13.362, 5.769], [9.903, 13.072, 9.252], [12.201, 0.554, 12.388], [1.176, 8.218, 8.704], [6.933, 4.373, 11.781], [4.612, 8.309, 11.22]]}}, "run_times": ["a learned potential's quench at 0.5 K/ps in LAMMPS, 4 melts to a run, 4 runs (400 atoms): 4,621 to 7,489 s each on 4 vCPUs (AMD EPYC, Intel Xeon).", "a learned potential's quench of 6 small cells in LAMMPS (79 atoms): 205 s on 4 vCPUs (AMD EPYC).", "r²SCAN-D3 relaxation, 6 runs (79 to 82 atoms): 71 to 579 s each on 16 vCPUs (AMD EPYC, Intel Xeon).", "r²SCAN-D3 single point, 6 runs (79 to 82 atoms): 11 to 15 s each on 16 vCPUs (AMD EPYC, Intel Xeon).", "HSE06 single point, 6 runs (79 to 82 atoms): 32 to 46 s each on 16 vCPUs (AMD EPYC)."]}